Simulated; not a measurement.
{"formula": "Y2ZrSe5", "space_group": "Pnma", "property": "effective masses", "method": {"name": "r²SCAN without spin–orbit coupling or phonons, as the bare bands' conductivity masses, averaged over each edge's carriers at 300 K", "program": "The DFT code and BoltzTraP2 26.3.1", "known_error": "In our tests against HSE06 with spin–orbit coupling, r²SCAN's mean masses were 8% off for the electrons of 12 semiconductors and 13% off for the holes of nine, which were mostly too light."}, "notes": ["A carrier's mass is the harmonic mean over directions.", "The distance to the next band is the least at one k-point, among the states within 0.1 eV of the edge.", "The remaining notes are on the crystal's structure and ground state.", "The gap in r²SCAN is typically 20 to 30% too narrow, by our tests."], "structure": {"cell": {"a": 12.2, "b": 8.078, "c": 7.62}, "sites": [["Y", "8d", 0.1802, 0.0042, 0.0191], ["Zr", "4c", 0.4952, 0.25, 0.0792], ["Se", "4c", 0.2081, 0.25, 0.3076], ["Se", "4c", 0.3206, 0.25, 0.8284], ["Se", "4c", 0.4972, 0.25, 0.4495], ["Se", "8d", 0.096, 0.0372, 0.6597]], "relaxed_in": "r²SCAN", "starting_structure": "a guess, made by putting other elements into another crystal's structure, and relaxing or resizing it with learned potentials"}, "values": {"electron_mass_mₑ": 0.86, "electron_masses_by_direction_mₑ": {"along b": 0.5, "along c": 1.1, "along a": 1.8}, "electron_density_of_states_mass_mₑ": 0.95, "effective_density_of_conduction_states_at_300_K_per_cm3": 2.3e+19, "conduction_bottom_at": "Γ", "distance_to_the_next_conduction_band_eV": 0.17, "hole_mass_mₑ": 0.62, "hole_masses_by_direction_mₑ": {"along c": 0.44, "along b": 0.74, "along a": 0.83}, "hole_density_of_states_mass_mₑ": 0.6, "effective_density_of_valence_states_at_300_K_per_cm3": 1.2e+19, "valence_top_at": "Γ", "distance_to_the_next_valence_band_eV": 0.12}, "ground_state": {"method": "r²SCAN", "program": "dft", "energy_above_hull_meV_per_atom": 42, "magnetic_order": "none"}, "run_times": {"this_property": ["r²SCAN single point with band energies, 6 runs (32 atoms, 18 k-points): from 11 s (bands at 24 k-points) to 4.4 min (bands at 247 k-points) on 16 vCPUs, summing to 14 min.", "BoltzTraP2, band interpolation and Boltzmann transport (32 atoms, 8 bands, 444 irreducible k-points): 10 s on 4 vCPUs (AMD EPYC).", "Together these used 3.8 vCPU-hours."]}}